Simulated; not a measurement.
{"series": "Clusters of 3 atoms on Si(100)-(2×1), with one OH and one H on each dimer, and every OH on the same side of the row", "what_changes": "the metal", "about": "These values are gathered from the members' own records, and the series may have further members that aren't given here. A pair of members is compared in the methods that have both. The methods disagree on it if two put it in opposite orders, each by more than any stated margin, and it's otherwise too close to tell if one is within that margin. Signs are counted likewise. A percentage is null where the mean size is within the margin. Agreement between methods doesn't show that they're right.", "quantities": [{"quantity": "binding per atom, against lone adatoms, in eV", "methods_and_checks": ["Slab DFT in our DFT code, on the lowest flat and heaped clusters that a search with learned potentials and DFT found. Each semilocal method relaxed those, and any hybrid's or VASP's values are single points. A positive binding is a gain. One that breaks or much stretches a bond of the slab counts as reacted, and is used only where no other was found, or where most clusters react. A cluster is heaped if an atom sits on top of others, or stands over 1.2 Å above one and clearly further from the slab, so an upright one counts. Any other is called flat, and can be tilted, puckered or even three-dimensional. Either may be a saddle. This method missed our own marks against measurements. In r²SCAN+rVV10, dimers' binding on metals had a median error of 47% (0.09 eV; always guessing the measured median gives 34%), too strong in 6 of 14, with the right sign in 10 of 11 changes over 0.1 eV. Lone atoms' binding, nearly all on metals, had a median error of 26% (0.53 eV; always guessing the measured median gives 15%), too strong in 21 of 26, with the right sign in 48 of 62 changes over 0.1 eV. Whether the flat cluster of six is the lower gave the observed wetting in 50 of 59 pairs, and wrongly said 'wets' in 9 and 'does not wet' in 0, while guessing that metals alone are wetted gets 50. No nitride, silica or passivated face was among these. The search can miss a form's lowest cluster, and the slab, its mesh or a sheet's cell can be too small. A search of twice the effort from another seed, on 25 random pairs whose surface mostly stays intact, ended over 0.1 eV lower for 8 of 129 structures and as much higher for 1 (by at most 1.2 eV, or 11% of that one's binding against free atoms). It found 6 forms that the first hadn't, and missed 3. With a denser mesh (and a metal one layer thicker) or a wider sheet, the binding per atom of 12 clusters of four against free atoms moved by at most 0.09 eV (2%). Heaped less flat moved by at most 0.11 eV (10% of its mean size), but for one case whose new search missed the lowest heap, by 2.0 eV."], "members": [{"member": "Co", "note": "The cluster that the energies use lies wholly beneath the slab's top layer, so they say nothing of how the metal binds to this surface or wets it. The surface reacts, and a lower structure may well have been missed.", "r²SCAN+rVV10": -0.03, "PBEsol": -0.13}, {"member": "Cu", "note": "In r²SCAN+rVV10 the lone adatom has sunk into the surface, while 2 of the 3 atoms of the cluster that the energies use lie over 1.5 Å higher. So its bindings against lone adatoms include the cost of bringing those up, and don't say how atoms bind when they meet on top of the surface. Its flat form's atoms differ in height by 1.6 Å, so that form isn't a level layer. A reacted structure lies 0.6 eV lower in r²SCAN+rVV10. Its own record lists doubts.", "r²SCAN+rVV10": 0.36, "PBEsol": 0.22, "rev-vdW-DF2": 0.43}, {"member": "Ir", "note": "The surface reacts, and a lower structure may well have been missed.", "r²SCAN+rVV10": 0.71, "PBEsol": 0.5, "rev-vdW-DF2": 0.83}, {"member": "Mo", "note": "The surface reacts, and a lower structure may well have been missed.", "r²SCAN+rVV10": 0.28, "PBEsol": 0.36, "rev-vdW-DF2": 0.47}, {"member": "Rh", "note": "The cluster that the energies use lies wholly beneath the slab's top layer, so they say nothing of how the metal binds to this surface or wets it. The surface reacts, and a lower structure may well have been missed.", "r²SCAN+rVV10": 0.68, "PBEsol": 0.62, "rev-vdW-DF2": 0.7}, {"member": "Ru", "note": "The cluster that the energies use lies wholly beneath the slab's top layer, so they say nothing of how the metal binds to this surface or wets it. The surface reacts, and a lower structure may well have been missed.", "r²SCAN+rVV10": 0.34, "PBEsol": 0.51, "rev-vdW-DF2": 0.35}, {"member": "W", "note": "In r²SCAN+rVV10 the lone adatom has sunk into the surface, while 3 of the 3 atoms of the cluster that the energies use lie over 1.5 Å higher. So its bindings against lone adatoms include the cost of bringing those up, and don't say how atoms bind when they meet on top of the surface. The surface reacts, and a lower structure may well have been missed.", "r²SCAN+rVV10": 0.45, "PBEsol": 0.19, "rev-vdW-DF2": 0.56}], "agreement": {"margin": 0.04, "all methods": {"on_each_member's_sign": {"agree": 6, "disagree": 0, "too_close_to_tell": 1}, "on_each_pair's_order": {"agree": 13, "disagree": 6, "too_close_to_tell": 2}}, "PBEsol against r²SCAN+rVV10": {"on_each_member's_sign": {"agree": 6, "disagree": 0, "too_close_to_tell": 1}, "on_each_pair's_order": {"agree": 14, "disagree": 3, "too_close_to_tell": 4}, "mean_difference": -0.0743, "mean_absolute_difference_as_percent_of_the_mean_size": 35.8, "mean_absolute_difference_in_changes_between_members_as_percent_of_their_mean_size": 62.3}, "rev-vdW-DF2 against r²SCAN+rVV10": {"on_each_member's_sign": {"agree": 6, "disagree": 0}, "on_each_pair's_order": {"agree": 11, "disagree": 1, "too_close_to_tell": 3}, "mean_difference": 0.0867, "mean_absolute_difference_as_percent_of_the_mean_size": 18.4, "mean_absolute_difference_in_changes_between_members_as_percent_of_their_mean_size": 38.0}}}, {"quantity": "energy per atom over the bulk metal, in eV", "methods_and_checks": ["Slab DFT in our DFT code, on the lowest flat and heaped clusters that a search with learned potentials and DFT found. Each semilocal method relaxed those, and any hybrid's or VASP's values are single points. A positive binding is a gain. One that breaks or much stretches a bond of the slab counts as reacted, and is used only where no other was found, or where most clusters react. A cluster is heaped if an atom sits on top of others, or stands over 1.2 Å above one and clearly further from the slab, so an upright one counts. Any other is called flat, and can be tilted, puckered or even three-dimensional. Either may be a saddle. This method missed our own marks against measurements. In r²SCAN+rVV10, dimers' binding on metals had a median error of 47% (0.09 eV; always guessing the measured median gives 34%), too strong in 6 of 14, with the right sign in 10 of 11 changes over 0.1 eV. Lone atoms' binding, nearly all on metals, had a median error of 26% (0.53 eV; always guessing the measured median gives 15%), too strong in 21 of 26, with the right sign in 48 of 62 changes over 0.1 eV. Whether the flat cluster of six is the lower gave the observed wetting in 50 of 59 pairs, and wrongly said 'wets' in 9 and 'does not wet' in 0, while guessing that metals alone are wetted gets 50. No nitride, silica or passivated face was among these. The search can miss a form's lowest cluster, and the slab, its mesh or a sheet's cell can be too small. A search of twice the effort from another seed, on 25 random pairs whose surface mostly stays intact, ended over 0.1 eV lower for 8 of 129 structures and as much higher for 1 (by at most 1.2 eV, or 11% of that one's binding against free atoms). It found 6 forms that the first hadn't, and missed 3. With a denser mesh (and a metal one layer thicker) or a wider sheet, the binding per atom of 12 clusters of four against free atoms moved by at most 0.09 eV (2%). Heaped less flat moved by at most 0.11 eV (10% of its mean size), but for one case whose new search missed the lowest heap, by 2.0 eV."], "members": [{"member": "Co", "note": "The cluster that the energies use lies wholly beneath the slab's top layer, so they say nothing of how the metal binds to this surface or wets it. The surface reacts, and a lower structure may well have been missed.", "r²SCAN+rVV10": 1.19, "PBEsol": 0.78, "rev-vdW-DF2": 1.1}, {"member": "Cu", "note": "Its flat form's atoms differ in height by 1.6 Å, so that form isn't a level layer. A reacted structure lies 0.6 eV lower in r²SCAN+rVV10. Its own record lists doubts.", "r²SCAN+rVV10": 1.44, "PBEsol": 1.22, "rev-vdW-DF2": 1.34}, {"member": "Ir", "note": "The surface reacts, and a lower structure may well have been missed.", "r²SCAN+rVV10": 0.7, "PBEsol": 0.6, "rev-vdW-DF2": 0.71}, {"member": "Mo", "note": "The surface reacts, and a lower structure may well have been missed.", "r²SCAN+rVV10": 2.07, "PBEsol": 1.67, "rev-vdW-DF2": 1.97}, {"member": "Rh", "note": "The cluster that the energies use lies wholly beneath the slab's top layer, so they say nothing of how the metal binds to this surface or wets it. The surface reacts, and a lower structure may well have been missed.", "r²SCAN+rVV10": 0.16, "PBEsol": -0.07, "rev-vdW-DF2": 0.2}, {"member": "Ru", "note": "The cluster that the energies use lies wholly beneath the slab's top layer, so they say nothing of how the metal binds to this surface or wets it. The surface reacts, and a lower structure may well have been missed.", "r²SCAN+rVV10": 0.57, "PBEsol": 0.42, "rev-vdW-DF2": 0.64}, {"member": "W", "note": "The surface reacts, and a lower structure may well have been missed.", "r²SCAN+rVV10": 2.8, "PBEsol": 2.67, "rev-vdW-DF2": 2.69}], "agreement": {"margin": 0.04, "all methods": {"on_each_member's_sign": {"agree": 6, "disagree": 1}, "on_each_pair's_order": {"agree": 21, "disagree": 0}}, "PBEsol against r²SCAN+rVV10": {"on_each_member's_sign": {"agree": 6, "disagree": 1}, "on_each_pair's_order": {"agree": 21, "disagree": 0}, "mean_difference": -0.234, "mean_absolute_difference_as_percent_of_the_mean_size": 18.4, "mean_absolute_difference_in_changes_between_members_as_percent_of_their_mean_size": 13.3}, "rev-vdW-DF2 against r²SCAN+rVV10": {"on_each_member's_sign": {"agree": 7, "disagree": 0}, "on_each_pair's_order": {"agree": 21, "disagree": 0}, "mean_difference": -0.04, "mean_absolute_difference_as_percent_of_the_mean_size": 5.8, "mean_absolute_difference_in_changes_between_members_as_percent_of_their_mean_size": 8.0}}}]}